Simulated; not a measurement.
{"formula": "Hf3Pd12Ga", "space_group": "P4/mmm", "property": "Bader charges", "method": {"name": "r²SCAN, with Bader's analysis of the density", "program": "our DFT code", "known_error": "In our tests on over 100 crystals, our DFT code's and VASP's mean charges of an element differed by 0.01 e in the median, and by about 0.3 e at most, in perchlorates, where our DFT code's match a calculation with all the electrons."}, "notes": ["Sites are numbered by element in the order of the structure's list, and are given only where an element's atoms differ by 0.05 e or more.", "A Bader charge is not an oxidation state: in a salt it's usually smaller, and in an alloy it also counts how the atoms share the space.", "Our own script averages the atoms' charges, and gives any maximum of the density on a bond between two like atoms of a non-metal or metalloid to those atoms.", "Electrons between the atoms, as in an electride, count as an atom's unless the density has a maximum there.", "The values leave out spin–orbit coupling."], "values": {"mean_charges_e": {"Hf": 1.85, "Pd": -0.52, "Ga": 0.65}, "charges_of_unlike_sites_e": {"Pd1": -0.61, "Pd2": -0.27, "Pd3": -0.59, "Pd4": -0.59, "Pd5": -0.44}, "mean_basin_volumes_Å3": {"Hf": 12.3, "Pd": 16.6, "Ga": 12.5}}, "structure": {"cell": {"a": 3.966, "c": 15.773}, "sites": [["Hf", "1a", 0, 0, 0], ["Hf", "2g", 0, 0, 0.2564], ["Pd", "1c", 0.5, 0.5, 0], ["Pd", "1d", 0.5, 0.5, 0.5], ["Pd", "2h", 0.5, 0.5, 0.2518], ["Pd", "4i", 0, 0.5, 0.1258], ["Pd", "4i", 0, 0.5, 0.3779], ["Ga", "1b", 0, 0, 0.5]], "relaxed_in": "r²SCAN", "starting_structure": "a guess, made by putting other elements into another crystal's structure, and relaxing or resizing it with learned potentials"}, "ground_state": {"method": "r²SCAN", "program": "our DFT code", "energy_above_hull_meV_per_atom": 0, "magnetic_order": "none"}, "run_times": {"this_property": ["Our DFT code, r²SCAN single point with Bader charges (16 atoms, 864 k-points): 35 s on 16 vCPUs (AMD EPYC)."]}}